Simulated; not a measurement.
{"what": "One Ar atom of 50 eV hits Si(111), with one CH₃ on each top Si atom, along the normal, as an ion from a plasma would", "aimed_at": "a point 0.1 Å from the highest Si atom", "series": "Other records change one of the energy, the projectile, the angle, the aim and the surface.", "method": "Born–Oppenheimer dynamics on r²SCAN forces from plane-wave PAW DFT in VASP, at a cutoff of 400 eV, with the PAW files Si_GW, H_GW, C_GW_new and Ar_GW, one k-point off Γ, Gaussian smearing of 0.08 eV and no dipole correction. Our script moved the atoms by velocity Verlet, with a varying time step. The slab was relaxed in r²SCAN, to forces of 0.01 eV/Å, and starts at rest, with no thermal or zero-point motion. The Ar arrives as a neutral atom with 50 eV far from the surface, and stands for an ion that has been neutralised on its way in. The atoms at the slab's back are on weak springs, with friction and a mass of at least 16 daltons, so that they take up the shock as a deep solid would. Atoms over 4.3 Å to the side of the first contact have a weaker friction, which takes up what would have spread sideways, unless the projectile has touched them or they're off their sites. Spin-polarised states are tried as atoms come loose. They're also tried every 70 steps while a bond is broken. If a trial's state is lower, and the atom or group that gains the moment is loose, that gets the difference back as motion, having been pulled back by too high a state. Otherwise the difference is lost. Whatever comes clear of the slab is taken out of the cell, and its energy is corrected for the rest of its way by calculating it and the slab apart. The run ends 60 fs after the last atom had 1 eV or was on its way out, or at a limit of time or steps. It goes on for up to 510 fs after the hardest collision while a halogen, or a projectile heavier than He, is driven in and most of the energy is potential, since it may then rebound. If a bond has changed, an atom other than H is over 2 Å from its place, or the slab has gained or lost an atom, it's then relaxed with its back held, which is a sudden quench. Any fall to another spin state that VASP made by itself, between trials, counts in the total's error.", "surface": "The slab was cut from the bulk crystal, with 3 bilayers and an H-capped back. The lowest bilayer and its H are held. For this impact it was thickened by 3.1 Å of its crystal. The cell is Si₇₂C₉H₃₆, over 115 Å², and 14.0 Å thick. Here only 27 atoms count as its back, and the rest are free.", "known_errors": "This is one trajectory, and no yield or mean. The first collision changes smoothly with the aim and the energy, but what leaves and what damage stays can change wholly with a shift of a few tenths of an Å, as a real surface's vibrations would bring. The surface is undamaged, where one under a plasma is soon disordered. The electrons stay in their ground state, so an ion's neutralisation energy and any heating of the electrons are left out. Along the part of its path that lies no more than 1 Å outside the slab, Lindhard and Scharff's formula puts the projectile's loss to them at 0.8 eV (2% of its energy), which is only a rough guide for so slow an atom. The usual cells' sizes and frictions were tested with the learned potential NEP89 and a ZBL repulsion, on 780 impacts of Ar at 25 to 75 eV on 13 surfaces, against cells of about 800 to 1,500 atoms, which for the amorphous ones were wider but no deeper. The projectile's fate was the same in 97%, and the energy that it kept differed by a mean 0.4% of the impact's. Where either cell lost an atom off its top, both lost as many in about 70%. The counts of broken bonds differed by 28% of their mean. This sort of impact hasn't been checked against measurements.", "doubts": ["Some of these results are doubtful; see the notes after them."], "depths": "Depths count down from the host's top, which is the highest atom of its own elements in the slab at rest, outside any loose molecule, and are negative above that. Bonds are judged by distance.", "first_atoms_near_the_line_of_flight_in_r²SCAN": [{"atom": "H", "depth_Å": -2.3, "off_the_line_by_Å": 0.96, "bonded_to": "1 C", "its_shortest_bond_Å": 1.1, "Bader_charge_e": 0.06}, {"atom": "H", "depth_Å": -2.3, "off_the_line_by_Å": 0.99, "bonded_to": "1 C", "its_shortest_bond_Å": 1.1, "Bader_charge_e": 0.05}, {"atom": "H", "depth_Å": -2.3, "off_the_line_by_Å": 1.12, "bonded_to": "1 C", "its_shortest_bond_Å": 1.1, "Bader_charge_e": 0.06}, {"atom": "C", "depth_Å": -1.9, "off_the_line_by_Å": 0.1, "bonded_to": "1 Si and 3 H", "its_shortest_bond_Å": 1.1, "Bader_charge_e": -0.82}], "outcome_in_r²SCAN": "The Ar hasn't left by the end, when it's 0.4 Å above the host's top, with 0.7 eV of kinetic energy. Once relaxed it lies 3.5 Å above the host's top, 2.87 Å from the nearest H. Nothing leaves within 318 fs. Once relaxed, atoms of the slab that have moved by over 1 Å: 3 Si, 1 C and 10 H (the deepest began 7.1 Å beneath the host's top), of which 5 took a like atom's place (5 with no change of bonds, as when a group turns). The furthest move is 11.96 Å. Bonds between its remaining atoms that are broken: 6 Si–Si, 3 C–H and 1 Si–C. New ones: 6 Si–Si, 3 Si–C and 3 Si–H (1.51 to 2.75 Å).", "the_trajectory_in_r²SCAN": {"fs": 318, "steps": 400, "the_projectile's_greatest_depth_Å": 0.71, "its_closest_approaches_Å": {"C": 1.33, "H": 1.72, "Si": 2.31}, "falls_to_a_lower_electronic_state": ["0.14 eV at 49 fs", "0.02 eV at 164 fs", "0.01 eV at 278 fs"], "greatest_kinetic_energy_of_one_of_the_slab's_atoms_eV": {"Si": {"in_the_trajectory": 15.07, "from_a_head-on_collision_of_two_free_atoms": 48.48}, "C": {"in_the_trajectory": 13.58, "from_a_head-on_collision_of_two_free_atoms": 35.55}, "H": {"in_the_trajectory": 2.92, "from_a_head-on_collision_of_two_free_atoms": 4.8}}, "where_the_energy_is_at_the_end_eV": {"the_motion_of_all_that_left": 0.0, "the_motion_of_all_that_stayed": 9.68, "potential_energy": 26.15, "taken_up_by_friction": 13.6, "lost_in_changes_of_electronic_state": 0.17, "lost_by_the_total's_error": 0.39}, "some_steps": {"columns": ["fs", "the projectile's depth, Å", "its kinetic energy, eV", "its nearest atom, Å", "the slab's kinetic energy, eV", "the potential energy, eV"], "rows": [[0.8, -5.32, 50.01, "H 3.17", 0.0, -0.01], [5.0, -4.67, 49.75, "H 2.56", 0.0, 0.25], [9.2, -4.02, 47.28, "H 2.00", 0.1, 2.59], [13.7, -3.38, 35.61, "C 1.60", 3.19, 11.21], [14.7, -3.26, 32.1, "C 1.52", 4.99, 12.92], [19.7, -2.71, 18.74, "C 1.38", 12.03, 19.21], [28.0, -2.09, 6.55, "C 1.37", 24.11, 19.3], [40.7, -1.55, 4.11, "H 2.57", 30.87, 14.99], [73.4, -0.51, 1.61, "Si 2.32", 24.34, 23.57], [143.6, 0.48, 0.45, "Si 2.92", 7.92, 34.49], [224.1, 0.6, 0.07, "Si 3.08", 10.9, 28.19], [304.7, -0.19, 0.55, "Si 3.13", 8.91, 26.85]]}}, "the_hardest_collision": {"about": "The step with the greatest force on the projectile, before anything had left. Its potential energy counts from the slab at rest and the projectile far away, and is a single point in each method on r²SCAN's structures. ", "fs": 14.7, "depth_Å": -3.26, "nearest_atom": "C", "distance_Å": 1.52, "r²SCAN_force_eV_per_Å": 28.6, "the_projectile's_kinetic_energy_eV": 32.1, "potential_energy_eV": {"r²SCAN": 12.91, "r²SCAN+rVV10": 12.77, "PBEsol": 12.02, "RPBE": 13.0}, "the_methods'_spread": "0.98 eV, which is 2% of the impact's energy"}, "afterwards": {"about": "The slab was relaxed in r²SCAN to forces of 0.06 eV/Å, which can leave a few tenths of an eV of strain. The lasting energy is that of this slab over the untouched slab's and the free projectile's. The other methods' are single points on r²SCAN's structures. One k-point couples the damage to its periodic images, so each method's value includes +0.12 eV, by which a shifted 2×2 mesh changes r²SCAN's on the same structures.", "lasting_energy_eV (negative is downhill)": {"r²SCAN": 12.33, "r²SCAN+rVV10": 12.17, "PBEsol": 10.77, "RPBE": 11.63}, "methods_on_its_sign": "they agree", "starting_places_with_no_like_atom_within_1_Å": "3 Si, 1 C and 6 H", "the_projectile's_place": "0.23 0.10 3.48", "the_furthest_moves_of_over_1_Å": ["H from -1.11 -0.14 2.30 to 9.46 -3.34 -2.29", "H from 0.51 -0.85 2.30 to -6.81 1.21 -3.38", "H from 0.31 0.91 2.30 to 2.02 3.31 -4.58", "C from -0.09 -0.03 1.90 to -4.30 -2.67 -3.59", "Si from -0.09 -0.03 0.00 to 0.03 -0.12 -5.60", "Si from -0.09 -0.03 -7.06 to -1.23 0.55 -7.48", "H from -3.33 -0.85 2.30 to -2.66 0.18 2.71", "H from 0.31 -5.75 2.30 to 1.05 -6.78 2.41", "H from 4.65 3.18 2.30 to 5.35 4.19 2.40", "Si from -3.94 -2.25 -3.14 to -3.02 -2.18 -2.45"]}, "starting_structure": {"about": "36 atoms at and beneath the first contact, relaxed in r²SCAN. All places are in Cartesian Å, with x and y from the aim, and z from the host's top. The line of flight crosses x = y = 0 at z = 0.00.", "cell": [[5.766, 9.986, 0.0], [-11.531, 0.0, 0.0], [0.0, 0.0, 28.0]], "r²SCAN_gap_on_these_k-points_eV": 1.69, "atoms": ["H 0.51 -0.85 2.30", "H -1.41 2.48 2.30", "H -3.33 -0.85 2.30", "H 2.43 2.48 2.30", "H 0.81 -3.47 2.30", "H 0.31 0.91 2.30", "H -1.11 -0.14 2.30", "H 2.73 -0.14 2.30", "H -1.61 -2.42 2.30", "H 0.81 3.18 2.30", "H 2.24 -2.42 2.30", "H -3.53 0.91 2.30", "C -0.09 -0.03 1.90", "C 3.75 -0.03 1.90", "C 1.83 3.30 1.90", "C 1.83 -3.36 1.90", "C -2.02 3.30 1.90", "C -2.02 -3.36 1.90", "C -3.94 -0.03 1.90", "Si -0.09 -0.03 0.00", "Si 3.75 -0.03 0.00", "Si 1.83 3.29 0.00", "Si 1.83 -3.36 0.00", "Si -2.02 3.29 0.00", "Si -2.02 -3.36 0.00", "Si -3.94 -0.03 0.00", "Si 1.83 1.08 -0.79", "Si -0.09 -2.25 -0.79", "Si -2.02 1.08 -0.79", "Si 3.75 -2.25 -0.79", "Si -0.09 4.41 -0.79", "Si 1.83 1.08 -3.14", "Si -0.09 -2.25 -3.14", "Si -2.01 1.08 -3.14", "Si 1.83 -1.14 -3.92", "Si -0.09 2.19 -3.92"]}, "notes_on_the_results": {"doubts": ["The run reached its limit of steps at 318 fs, while an atom was still fast or loose or might rebound, so more might yet have happened."]}, "run_times": ["r²SCAN relaxation in VASP (117 atoms): 355 s on 32 vCPUs (AMD EPYC).", "single points of a free atom or molecule in VASP, in several spin states (r²SCAN) (1 atoms): 32 s on 16 vCPUs (AMD EPYC).", "a leg of a r²SCAN trajectory in VASP, 4 runs (118 atoms): 3,248 to 7,273 s each on 32 vCPUs (AMD EPYC, Intel Xeon).", "single points in VASP (r²SCAN, r²SCAN+rVV10, PBEsol, RPBE), 3 runs (117 to 118 atoms): 208 to 377 s each on 32 vCPUs (AMD EPYC, Intel Xeon).", "single points of a free atom or molecule in VASP, in several spin states (r²SCAN, r²SCAN+rVV10, PBEsol, RPBE) (1 atoms): 54 s on 16 vCPUs (AMD EPYC).", "r²SCAN relaxation in VASP, after an impact (118 atoms): 5,094 s on 32 vCPUs (Intel Xeon).", "single point in VASP (r²SCAN), 2 runs (117 to 118 atoms): 132 to 358 s each on 32 vCPUs (AMD EPYC, Intel Xeon).", "r²SCAN single point in VASP, with Bader's charges by critic2 (117 atoms): 159 s on 32 vCPUs (AMD EPYC)."]}